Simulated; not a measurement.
{"series": "Wet etching by HF₂⁻, with 2 further water molecules: Si(SiH₃)–SiH₃, with H or OH on the centre", "what_changes": "the number of OH groups on the centre", "about": "These values are gathered from the members' own records, and the series may have further members that aren't given here. A pair of members is compared in the methods that have both. The methods disagree on it if two put it in opposite orders, each by more than any stated margin, and it's otherwise too close to tell if one is within that margin. Signs are counted likewise. A percentage is null where the mean size is within the margin. Agreement between methods doesn't show that they're right.", "quantities": [{"quantity": "the free-energy barrier at 25 °C, in kJ/mol, as the largest rise from the separate reactants, their complex or an intermediate", "methods_and_checks": ["Each cluster is a free molecule, whose name gives the bond that breaks after a dash, or as atoms 1 and 2 of its SMILES, and one step's rate isn't a film's etch rate. The functionals' values are def2-TZVPD single points by PySCF 2.15.1, in SMD water unless another continuum is named, on B3LYP-D4's structures, which a learned potential proposed, and with B3LYP-D4's vibrations. Any CCSD(T) is Psi4 1.11's DLPNO, with MP2's correction to the basis limit and ωB97M-V's solvation. The separate reactants are the cluster alone, and the etchant with its waters, each at 1 mol/L but for water, which is pure. Every method's barrier is along the path whose top is the lowest found by ωB97M-V, though it may start from a minimum beside that path, and every method's highest free energy is on that same path, which needn't be the lowest by the other methods. These calculations missed their check against measurements. ωB97M-V's barriers are 13 kJ/mol (17%) off on average for molecules in water, and order 49 of 53 clearly different pairs rightly, but its differences are about as far off as the measured ones are large. Against films' etch rates it's 27 kJ/mol (30%) off for Si, Ge and their compounds, and 44 (54%) too low for metals' oxides. It orders only 24 of 35 clear pairs of films rightly, and wrongly makes nitride faster than silica in dilute HF, and Ge slower than Si in H₂O₂."], "members": [{"member": "SiH₂(SiH₃)–SiH₃", "note": "Associative.", "ωB97M-V": 105.5, "PBE0-D3(BJ)": 115.6, "r²SCAN-D4": 104.2, "LC-ωPBE-D3(BJ)": 126.2, "CCSD(T)": 124.3, "ωB97M-V in C-PCM": 105.3}, {"member": "Si(SiH₃)(OH)₂–SiH₃", "note": "Associative.", "ωB97M-V": 61.1, "PBE0-D3(BJ)": 66.2, "r²SCAN-D4": 58.6, "LC-ωPBE-D3(BJ)": 84.9, "CCSD(T)": 70.7, "ωB97M-V in C-PCM": 56.9}], "agreement": {"margin": 4.0, "all methods": {"on_each_member's_sign": {"agree": 2, "disagree": 0}, "on_each_pair's_order": {"agree": 1, "disagree": 0}}, "PBE0-D3(BJ) against ωB97M-V": {"on_each_member's_sign": {"agree": 2, "disagree": 0}, "on_each_pair's_order": {"agree": 1, "disagree": 0}, "mean_difference": 7.6, "mean_absolute_difference_as_percent_of_the_mean_size": 9.1, "mean_absolute_difference_in_changes_between_members_as_percent_of_their_mean_size": 11.3}, "r²SCAN-D4 against ωB97M-V": {"on_each_member's_sign": {"agree": 2, "disagree": 0}, "on_each_pair's_order": {"agree": 1, "disagree": 0}, "mean_difference": -1.9, "mean_absolute_difference_as_percent_of_the_mean_size": 2.3, "mean_absolute_difference_in_changes_between_members_as_percent_of_their_mean_size": 2.7}, "LC-ωPBE-D3(BJ) against ωB97M-V": {"on_each_member's_sign": {"agree": 2, "disagree": 0}, "on_each_pair's_order": {"agree": 1, "disagree": 0}, "mean_difference": 22.3, "mean_absolute_difference_as_percent_of_the_mean_size": 26.7, "mean_absolute_difference_in_changes_between_members_as_percent_of_their_mean_size": 7.0}, "CCSD(T) against ωB97M-V": {"on_each_member's_sign": {"agree": 2, "disagree": 0}, "on_each_pair's_order": {"agree": 1, "disagree": 0}, "mean_difference": 14.2, "mean_absolute_difference_as_percent_of_the_mean_size": 17.0, "mean_absolute_difference_in_changes_between_members_as_percent_of_their_mean_size": 20.7}, "ωB97M-V in C-PCM against ωB97M-V": {"on_each_member's_sign": {"agree": 2, "disagree": 0}, "on_each_pair's_order": {"agree": 1, "disagree": 0}, "mean_difference": -2.2, "mean_absolute_difference_as_percent_of_the_mean_size": 2.6, "mean_absolute_difference_in_changes_between_members_as_percent_of_their_mean_size": 9.0}}}, {"quantity": "the path's highest free energy above the separate reactants at 25 °C, in kJ/mol", "methods_and_checks": ["Each cluster is a free molecule, whose name gives the bond that breaks after a dash, or as atoms 1 and 2 of its SMILES, and one step's rate isn't a film's etch rate. The functionals' values are def2-TZVPD single points by PySCF 2.15.1, in SMD water unless another continuum is named, on B3LYP-D4's structures, which a learned potential proposed, and with B3LYP-D4's vibrations. Any CCSD(T) is Psi4 1.11's DLPNO, with MP2's correction to the basis limit and ωB97M-V's solvation. The separate reactants are the cluster alone, and the etchant with its waters, each at 1 mol/L but for water, which is pure. Every method's barrier is along the path whose top is the lowest found by ωB97M-V, though it may start from a minimum beside that path, and every method's highest free energy is on that same path, which needn't be the lowest by the other methods. These calculations missed their check against measurements. ωB97M-V's barriers are 13 kJ/mol (17%) off on average for molecules in water, and order 49 of 53 clearly different pairs rightly, but its differences are about as far off as the measured ones are large. Against films' etch rates it's 27 kJ/mol (30%) off for Si, Ge and their compounds, and 44 (54%) too low for metals' oxides. It orders only 24 of 35 clear pairs of films rightly, and wrongly makes nitride faster than silica in dilute HF, and Ge slower than Si in H₂O₂."], "members": [{"member": "SiH₂(SiH₃)–SiH₃", "ωB97M-V": 105.5, "PBE0-D3(BJ)": 115.6, "r²SCAN-D4": 104.2, "LC-ωPBE-D3(BJ)": 126.2, "CCSD(T)": 124.3, "ωB97M-V in C-PCM": 105.3}, {"member": "Si(SiH₃)(OH)₂–SiH₃", "ωB97M-V": 61.1, "PBE0-D3(BJ)": 66.2, "r²SCAN-D4": 58.6, "LC-ωPBE-D3(BJ)": 84.9, "CCSD(T)": 70.7, "ωB97M-V in C-PCM": 56.9}], "agreement": {"margin": 4.0, "all methods": {"on_each_member's_sign": {"agree": 2, "disagree": 0}, "on_each_pair's_order": {"agree": 1, "disagree": 0}}, "PBE0-D3(BJ) against ωB97M-V": {"on_each_member's_sign": {"agree": 2, "disagree": 0}, "on_each_pair's_order": {"agree": 1, "disagree": 0}, "mean_difference": 7.6, "mean_absolute_difference_as_percent_of_the_mean_size": 9.1, "mean_absolute_difference_in_changes_between_members_as_percent_of_their_mean_size": 11.3}, "r²SCAN-D4 against ωB97M-V": {"on_each_member's_sign": {"agree": 2, "disagree": 0}, "on_each_pair's_order": {"agree": 1, "disagree": 0}, "mean_difference": -1.9, "mean_absolute_difference_as_percent_of_the_mean_size": 2.3, "mean_absolute_difference_in_changes_between_members_as_percent_of_their_mean_size": 2.7}, "LC-ωPBE-D3(BJ) against ωB97M-V": {"on_each_member's_sign": {"agree": 2, "disagree": 0}, "on_each_pair's_order": {"agree": 1, "disagree": 0}, "mean_difference": 22.3, "mean_absolute_difference_as_percent_of_the_mean_size": 26.7, "mean_absolute_difference_in_changes_between_members_as_percent_of_their_mean_size": 7.0}, "CCSD(T) against ωB97M-V": {"on_each_member's_sign": {"agree": 2, "disagree": 0}, "on_each_pair's_order": {"agree": 1, "disagree": 0}, "mean_difference": 14.2, "mean_absolute_difference_as_percent_of_the_mean_size": 17.0, "mean_absolute_difference_in_changes_between_members_as_percent_of_their_mean_size": 20.7}, "ωB97M-V in C-PCM against ωB97M-V": {"on_each_member's_sign": {"agree": 2, "disagree": 0}, "on_each_pair's_order": {"agree": 1, "disagree": 0}, "mean_difference": -2.2, "mean_absolute_difference_as_percent_of_the_mean_size": 2.6, "mean_absolute_difference_in_changes_between_members_as_percent_of_their_mean_size": 9.0}}}]}